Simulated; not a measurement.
{"formula": "FrUZrTe5", "space_group": "Pmma", "property": "orbital make-up of the electronic states", "method": {"name": "r²SCAN+rVV10, with Löwdin's projections of the states", "program": "our DFT code", "known_error": "In our tests on 61 crystals, our DFT code and VASP agreed within 0.05 eV on a centre and 1 point on a share nine times in ten, but another choice of orbitals often changes a share by 10 to 60% of itself, and typically moves a centre by 0.1 eV, or by 0.3 for an early metal's d and 0.7 for a metal's p."}, "notes": ["Our DFT code projects the states on free atoms' orbitals, made orthogonal by Löwdin's method, and our own script averages over energy, so counts and shares are approximate.", "A shell's centre is the mean energy of the middle 80% of its filled states, over all its element's atoms, and its marks are the means around their 10% and 90% points. Its count includes its share of the bonds, so a formally empty shell has one too.", "Energies are from the Fermi level, and states are counted down to −12 eV, or −17 for U 6d, Zr 4d, Te 5s and Te 5p. A shell may have gaps between its marks, so its centre is a mean and needn't be a level. Weight in a distant band can pull a mark far out, and the centre too.", "In reality the 5f states of U are much changed by spin–orbit coupling and by correlation, which are left out, so their figures are only a rough guide.", "Densities of states are of both spins, and are converged to about 5%, except beside narrow peaks and in dips. Those at the Fermi level are averaged over about 0.1 eV, so beside a steep edge they take in its tail.", "The empty d shell of Fr isn't projected on, though those of Ca, Sr and Ba are. So the other atoms' figures take in part of that weight, and can read up to about a fifth higher than they would beside one of those three.", "The rest of the states lies in shells that aren't named, such as most elements' outer s, or in no orbital, as between the atoms. Most metals' empty p shells aren't projected on, so their neighbours' counts and shares take in part of that weight.", "The d shell of U is wide enough to take in part of the neighbours' states, so its weight in the filled states and at the Fermi level can be too high.", "These states are calculated without spin–orbit coupling, which would split Te 5p.", "The remaining notes are on the crystal's structure and ground state.", "Nearly all the compounds of Fr from which the hull is built are copies of like elements' compounds, so a missing competing phase is likelier than usual.", "A partly filled 5f shell has several states in r²SCAN, and a calculation can end in one that is up to 0.1 eV per atom above the lowest, with another gap and another ranking of the magnetic orders. In our tests, r²SCAN's volumes for metals with moments on uranium ran from 4% too small to 7% too large.", "DFT can miss strong correlation in the 5f bands of uranium, so the real states at the Fermi level may be quite different.", "r²SCAN+rVV10 can give a metal moments that are too large, or that the real one lacks, and can choose the wrong order."], "caution": "The crystal's structure or ground state is in some doubt; see the notes after the results.", "structure": {"cell": {"a": 6.309, "b": 8.47, "c": 10.634}, "sites": [["Fr", "2e", 0.25, 0, 0.2123], ["U", "2f", 0.25, 0.5, 0.662], ["Zr", "2b", 0, 0.5, 0], ["Te", "2f", 0.25, 0.5, 0.2278], ["Te", "4h", 0, 0.2498, 0.5], ["Te", "4k", 0.25, 0.2526, 0.8804]], "relaxed_in": "r²SCAN+rVV10", "starting_structure": "a guess, made by putting other elements into another crystal's structure, with its cell estimated from like compounds, by learned potentials and a fit to DFT's volumes"}, "values": {"filled_shells": {"U 6d": {"electrons_per_atom": 2.5, "centre_eV": null, "lower_mark_eV": null, "upper_mark_eV": -1.2}, "U 5f": {"electrons_per_atom": 3.0, "centre_eV": -0.63, "lower_mark_eV": -1.9, "upper_mark_eV": -0.2}, "Zr 4d": {"electrons_per_atom": 3.0, "centre_eV": -2.53, "lower_mark_eV": null, "upper_mark_eV": -0.7}, "Te 5s": {"electrons_per_atom": 1.8, "centre_eV": -10.8, "lower_mark_eV": -11.6, "upper_mark_eV": -8.1}, "Te 5p": {"electrons_per_atom": 4.4, "centre_eV": -2.32, "lower_mark_eV": -4.1, "upper_mark_eV": -0.7}}, "states_at_the_fermi_level_per_eV_per_atom": 0.32, "mean_states_per_eV_per_atom_in_ranges_from_the_fermi_level": {"−1.5 to 0 eV": 0.81, "−0.3 to 0 eV": 0.67, "0 to 0.3 eV": 0.32, "0 to 1.5 eV": 0.51}, "shares_at_the_fermi_level_percent": {"U 5f": 42, "Te 5p": 41, "Zr 4d": 9, "U 6d": 4, "Te 5s": 1, "the rest": 2}, "states_at_the_fermi_level_per_eV_per_atom_of_its_element": {"U 6d": 0.11, "U 5f": 1.06, "Zr 4d": 0.23, "Te 5s": 0.007, "Te 5p": 0.21}}, "ground_state": {"method": "r²SCAN+rVV10", "program": "our DFT code", "energy_above_hull_meV_per_atom": 0, "magnetic_order": "ferromagnetic", "kind_of_order_is_decided_in_this_method": false}, "notes_on_the_results": {"notes": ["Part of U 6d lies far down, among the s bands, which pull its lower mark down to −10.7 eV, and can pull its centre too, which comes out at −3.53 eV, so neither is given as a value.", "Part of Zr 4d lies far down, among the s bands, which pull its lower mark down to −7.1 eV, so that isn't given as a value.", "Within 1.5 eV of the Fermi level the density of states, per eV and atom and averaged over about 0.1 eV, is highest (1.10) at −1.45 eV. Within 1.5 eV of the Fermi level it is lowest (0.11) at +0.65 eV.", "The remaining notes are on the crystal's structure and ground state.", "The ground state's moments on uranium are the spins alone, without the orbital moments that spin–orbit coupling brings. The real moments on uranium, and their order, may be quite different, and in many such metals they vanish.", "The magnetic order is undecided, since the lowest states are too close to rank with confidence."]}, "run_times": {"this_property": ["Our DFT code, r²SCAN+rVV10 single point with density of states, 2 runs (16 atoms, 616-point k-mesh for the density of states, spin-polarised): 2.8 min (315 k-points) and 3.5 min (120 k-points) on 16 vCPUs (AMD EPYC)."]}}